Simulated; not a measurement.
{"material": "P-43m Cu₃TaSe₄(110) on R3c BiFeO₃(11-20)", "family": "junctions of semiconductors and insulators", "design": {"substrate": "BiFeO3", "film": "Cu3TaSe4", "fit": 1}, "method": "One abrupt interface between two stoichiometric slabs in vacuum, at 0 K, with the film strained to the substrate. Indices are on the axes of each space group's standard setting. Each crystal was relaxed beforehand in r²SCAN+rVV10 in VASP. The learned potential PET-MAD ranked its faces and endings, and with D3 chose the arrangement, and but for magnetic metals and some other magnets set the film's thinning and inner displacements and each slab's far face, which DFT holds as they are. r²SCAN+rVV10 in our DFT code (PAW, 480 eV, dipole correction) relaxed up to 6 Å on each side of the interface, and the same atoms of each slab alone, for up to three pairs of endings. The values are those of the pair with the highest work of separation less the cost of its two cuts, which is the potential's less what the bare slabs gain in DFT. That pair's bare film is then compared, by its shape, with a table, made once beforehand, of the substrates that this library's calculations relaxed for the same cut of its face. Here the most like of them lies clearly above the lowest in a cell that tiles this one, of those with no more paired anions. So the film is also started from that lowest slab, strained to fit, and relaxed and run in the same way as the search's. It ends 0.12 J/m² lower, so the work of separation, the film's bare levels and the dipole are that film's. The field that carries the film's band edges to the interface in the joined cell is still fitted with the search's own film. Band edges are those of the unstrained bulk crystals in HSE06, plus any spin–orbit shift, lined up by the atoms' potentials in each slab's middle, and followed to the interface along any field there. The spin–orbit shifts of Cu₃TaSe₄ are from r²SCAN in VASP.", "check_against_measurements": {"summary": "The valence offsets were compared with published measurements on 103 pairs, whatever face was measured, and the conduction offsets on 40, many of them derived from measured gaps. They were 0.91 and 0.93 eV off (root mean square). Half of the valence offsets were within 0.38 eV, but 19 missed by over 1 eV, and the worst by 3.9 eV. Sorted afterwards, those with a face that is said to be made neutral by a partly filled plane, or with a warning of a field, did no better than predicting no change, and those with a gap of over 6 eV were about 1.2 eV off. The work and the dipole are unchecked. About a fifth of the library was added after this comparison: most of its magnets, ordered alloys and semimetals, every crystal of over 24 atoms, and those with Pr, Nd or a noble gas.", "properties": {"valence offset": {"bar": "missed, with a mean error in a change of 0.92 eV, against a bar of 0.35 and 1.76 for predicting no change", "least_change_taken_as_resolved": "0.95 eV"}, "conduction offset": {"bar": "missed, with a mean error in a change of 0.70 eV, against a bar of 0.35 and 1.42 for predicting no change", "least_change_taken_as_resolved": "0.95 eV"}}}, "known_limit": "Our DFT code often warns that a k-mesh, which is shifted off Γ, lacks the crystal's symmetry. For 107 bulk crystals with that warning, the HSE06 gaps were within 0.1 eV of VASP's. Its effect on the slabs is untested.", "warnings": ["HSE06 can miss a magnet's gap by over 1 eV. It makes those of iron(III)'s and chromium(III)'s oxides too wide, and those of manganese(II)'s compounds too narrow.", "Nothing tests how far the two crystals would react in time, or whether this interface could be grown. Other faces, endings or oxygen contents can give very different values."], "caution": "Some of these results are doubtful; see the notes after them.", "substrate": {"formula": "BiFeO3", "space_group": "R3c", "lattice_lengths_A": [5.558, 5.558, 13.717], "face": "(11-20)", "cells_in_the_ending": 1, "outer_planes_before_relaxing": "O, O at 0.4 Å, O at 1.1 Å, Bi₂Fe₂ at 1.5 Å (the cut goes through a plane of O₃, and leaves it partly filled, with O)", "on_the_relaxed_bare_face": "each element's outermost atom lies at a depth of 0.0 Å for O, 1.1 Å for Bi and 1.5 Å for Fe", "space_group_note": "The group is that without the spins. The cell was relaxed in a magnetic order of lower symmetry.", "hse06_gap_eV": 3.37, "r2scan_rvv10_gap_without_spin_orbit_coupling_eV": 1.89, "spin_orbit_coupling_included": false, "bare_ionisation_energy_eV": null, "bare_electron_affinity_eV": null}, "film": {"formula": "Cu3TaSe4", "space_group": "P-43m", "lattice_lengths_A": [5.619, 5.619, 5.619], "face": "(110)", "cells_in_the_ending": 1, "outer_planes_before_relaxing": "CuSe, CuTaSe₂ at 2.0 Å (the cut goes through a plane of Cu₂Se₂, and leaves it partly filled, with CuSe)", "on_the_relaxed_bare_face": "each element's outermost atom lies at a depth of 0.0 Å for Se, 1.9 Å for Ta and 1.9 Å for Cu", "note": "The lattice lengths are the unstrained crystal's, and the bare levels the strained film's.", "hse06_gap_eV": 2.39, "r2scan_rvv10_gap_without_spin_orbit_coupling_eV": 1.74, "spin_orbit_coupling_included": true, "bare_ionisation_energy_eV": 7.17, "bare_electron_affinity_eV": 4.78}, "fit": "1 cell of Cu₃TaSe₄(110) on 1 of BiFeO₃(11-20), with [001] along [1-10-1], in 44.0 Å² and 110 atoms; the film is strained by −0.3% and −1.1% in the plane and +0.6% along its normal", "values": {"valence_offset_eV": 1.43, "conduction_offset_eV": 0.45, "work_of_separation_J_per_m2": null, "shortest_distance_across_A": 1.91, "interface_dipole_eV": null, "alignment": "staggered (type II), with the lower conduction edge in BiFeO₃ and the higher valence edge in Cu₃TaSe₄"}, "standard_errors": {"valence_offset_eV": 0.02, "conduction_offset_eV": 0.02, "work_of_separation_J_per_m2": null, "shortest_distance_across_A": 0.01, "interface_dipole_eV": null}, "definitions": {"valence_offset_eV": "The film's valence edge less the substrate's.", "conduction_offset_eV": "The film's conduction edge less the substrate's.", "work_of_separation_J_per_m2": "The energy to part the interface into two relaxed slabs, with the film still strained.", "shortest_distance_across_A": "The shortest distance between an atom of the substrate and one of the film.", "interface_dipole_eV": "How far joining raises the film's levels against the substrate's, from where a common vacuum level puts them.", "standard_errors": "Rough allowances for tied endings or joined cells, a field in a slab, charge in r²SCAN's bands or a semimetal's gap on the k-mesh. They aren't statistical, and leave out the method's own error."}, "search": ["BiFeO₃ ends, before relaxing and in one cell of its face, in O, O at 0.4 Å, O at 1.1 Å, Bi₂Fe₂ at 1.5 Å (the cut goes through a plane of O₃, and leaves it partly filled, with O)", "Cu₃TaSe₄ ends, before relaxing and in one cell of its face, in CuSe, CuTaSe₂ at 2.0 Å (the cut goes through a plane of Cu₂Se₂, and leaves it partly filled, with CuSe)", "the potential has no spin, and was given Ga in place of Fe"], "other_endings": ["with BiFeO₃ ending in O, O at 0.4 Å, O at 1.3 Å, Bi₂Fe₂ at 1.7 Å (the cut goes through a plane of O₂, and leaves it partly filled, with O), the search's own cells rank 0.06 J/m² behind in the same DFT, and that pair was taken no further", "with BiFeO₃ ending in O₂, O at 0.9 Å, Bi₂Fe₂ at 1.3 Å, O at 1.7 Å (the cut goes through a plane of O₃, and leaves it partly filled, with O₂), the search's own cells rank 0.10 J/m² behind in the same DFT, and that pair was taken no further", "another pair of endings ties with the first, in this ranking or in the potential's alone, so its values could have come first"], "bonding": "shortest distance across 1.91 Å (Cu–O, the film's atom first); contacts within 1.17 times their covalent radii and 0.7 Å of both atoms' shortest: Cu–O 2.3 per nm² at 1.91 Å, Ta–O 2.3 per nm² at 2.04 Å, Se–Fe 2.3 per nm² at 2.58 Å, Se–Bi 2.3 per nm² at 2.90 Å", "magnetism": ["bulk BiFeO₃ is antiferromagnetic, with 4.0 µB on Fe, which came lowest from 6 collinear starts in VASP's r²SCAN before it was relaxed, by 89 meV for each magnetic atom; longer and non-collinear orders weren't tried, and the real crystal's may differ", "in our DFT code's spheres, which differ from VASP's, its magnetic atoms nearest the interface have 3.6 µB on Fe, against 3.5 to 3.7 µB on Fe at the bare face; inside the slab they have 3.7 µB on Fe", "BiFeO₃'s cells are counted as magnetic ones, and its slab's moments needn't cancel", "BiFeO₃'s edges leave out spin–orbit coupling", "with spins started as in the bulk, the joined cell has 0.0 µB, and its parts 0.0"], "moments_of_the_structures_atoms_bohr_magnetons": [-0.18, 0.09, -0.06, 0.0, -0.0, 3.61, -3.5, 0.11, -0.01, 0.07, 0.03, -0.06, -0.07, -0.0, 0.0, 3.69, -3.69, 0.06, 0.05, 0.06, -0.08, -0.06, -0.06, -0.0, 0.0, 3.73, -3.74, 0.07, 0.07, 0.07, -0.06, -0.06, -0.07, -0.0, 0.0, 3.74, -3.74, 0.06, 0.07, 0.06, -0.06, -0.06, -0.06, -0.0, 0.0, 3.74, -3.74, 0.06, 0.04, 0.06, -0.05, -0.08, -0.06, 0.0, 0.0, 3.66, -3.7, 0.05, 0.08, -0.03, -0.08, -0.03, -0.03, -0.0, 0.0, 3.59, -3.6, 0.05, -0.09, 0.06, -0.0, 0.0, 0.0, 0.0, 0.0, -0.0, -0.0, 0.0, 0.0, -0.0, 0.0, 0.0, 0.0, 0.0, 0.0, 0.0, 0.0, 0.0, 0.0, 0.0, 0.0, -0.0, 0.0, 0.0, 0.0, 0.0, 0.0, 0.0, 0.0, 0.0, 0.01, 0.0, 0.01, 0.0, 0.02, 0.0, 0.01, 0.0, -0.01, 0.07], "structure": {"cell_A": [[5.586, 0.0, 0.0], [0.056, 7.88, 0.0], [0.0, 0.0, 53.76]], "symbols": "O O O Bi Bi Fe Fe O O O O O O Bi Bi Fe Fe O O O O O O Bi Bi Fe Fe O O O O O O Bi Bi Fe Fe O O O O O O Bi Bi Fe Fe O O O O O O Bi Bi Fe Fe O O O O O O Bi Bi Fe Fe O O O Se Cu Cu Ta Se Se Se Cu Cu Se Cu Ta Se Se Se Cu Cu Se Cu Ta Se Se Se Cu Cu Se Cu Ta Se Se Se Cu Cu Se Cu Ta Se Se Cu Se", "substrate_atoms": 70, "positions_from_the_learned_potential_A": [[1.24, 6.65, 7.1], [1.95, 2.04, 7.45], [0.56, 4.12, 8.1], [2.81, 3.88, 8.35], [2.51, 0.03, 8.1], [0.45, 2.3, 8.71], [0.47, 5.92, 8.59], [0.59, 0.46, 9.02], [2.13, 5.9, 9.6], [4.46, 2.7, 9.69], [1.82, 2.82, 10.02], [4.9, 6.09, 10.03], [3.37, 0.31, 10.86], [0.01, 0.08, 11.24], [5.61, 4.1, 11.32], [3.13, 6.19, 11.18], [3.16, 2.2, 11.22], [3.43, 4.31, 11.64], [4.88, 2.17, 12.34], [1.76, 6.55, 12.5], [4.55, 6.59, 12.7], [2.11, 2.11, 12.85], [0.61, 4.24, 13.59], [2.86, 3.97, 13.97], [2.83, 0.03, 13.97], [0.33, 2.19, 13.97], [0.36, 6.13, 13.97], [0.58, 0.3, 14.36], [2.14, 6.05, 15.1], [4.52, 2.65, 15.25], [1.73, 2.65, 15.48], [4.93, 6.05, 15.63], [3.37, 0.3, 16.37], [0.04, 0.03, 16.75], [0.07, 3.97, 16.75], [3.15, 6.13, 16.75], [3.13, 2.19, 16.75], [3.4, 4.24, 17.14], [4.9, 2.11, 17.88], [1.76, 6.59, 18.02], [4.55, 6.59, 18.26], [2.11, 2.11, 18.41], [0.61, 4.24, 19.15], [2.86, 3.97, 19.53], [2.83, 0.03, 19.53], [0.33, 2.19, 19.53], [0.36, 6.13, 19.53], [0.58, 0.3, 19.92], [2.14, 6.05, 20.66], [4.52, 2.6, 20.81], [1.73, 2.6, 21.04], [4.92, 6.09, 21.16], [3.41, 0.29, 21.92], [0.06, 0.05, 22.26], [0.1, 3.97, 22.2], [3.19, 6.19, 22.3], [3.16, 2.15, 22.28], [3.35, 4.25, 22.65], [4.88, 2.2, 23.44], [1.8, 6.62, 23.49], [4.54, 6.51, 23.82], [2.17, 2.08, 23.92], [0.72, 4.22, 24.51], [2.87, 4.03, 24.86], [2.64, 0.16, 25.58], [0.44, 2.19, 24.97], [0.49, 6.18, 24.77], [0.52, 0.32, 25.32], [1.77, 6.01, 26.13], [2.01, 2.25, 26.44], [5.44, 2.43, 46.66], [1.09, 4.31, 46.18], [4.1, 2.24, 44.64], [1.31, 2.2, 44.69], [2.74, 4.26, 44.54], [2.72, 0.24, 44.7], [5.52, 6.16, 42.64], [1.38, 0.22, 42.68], [1.3, 4.15, 42.6], [5.51, 2.18, 42.67], [4.13, 6.16, 40.64], [1.34, 6.16, 40.64], [2.7, 0.27, 40.64], [2.75, 4.16, 40.64], [5.49, 2.22, 38.65], [1.34, 4.18, 38.65], [1.31, 0.24, 38.64], [5.52, 6.16, 38.64], [4.1, 2.22, 36.65], [1.31, 2.22, 36.65], [2.72, 4.21, 36.64], [2.72, 0.22, 36.65], [5.52, 6.16, 34.65], [1.31, 0.24, 34.65], [1.34, 4.18, 34.64], [5.49, 2.22, 34.64], [4.13, 6.16, 32.65], [1.34, 6.16, 32.65], [2.7, 0.27, 32.65], [2.75, 4.16, 32.65], [5.6, 2.06, 30.6], [1.17, 4.07, 30.79], [1.41, 0.17, 30.55], [5.51, 6.14, 30.65], [4.1, 2.08, 28.86], [1.4, 2.3, 28.4], [2.78, 4.19, 29.08], [2.75, 0.16, 28.57], [1.17, 4.83, 27.51], [5.01, 3.25, 27.01]], "relaxed_positions_A": [[1.24, 6.65, 7.1], [1.95, 2.04, 7.45], [0.56, 4.12, 8.1], [2.81, 3.88, 8.35], [2.51, 0.03, 8.1], [0.45, 2.3, 8.71], [0.47, 5.92, 8.59], [0.59, 0.46, 9.02], [2.13, 5.9, 9.6], [4.46, 2.7, 9.69], [1.82, 2.82, 10.02], [4.9, 6.09, 10.03], [3.37, 0.31, 10.86], [0.01, 0.08, 11.24], [5.61, 4.1, 11.32], [3.13, 6.19, 11.18], [3.16, 2.2, 11.22], [3.43, 4.31, 11.64], [4.88, 2.17, 12.34], [1.76, 6.55, 12.5], [4.55, 6.59, 12.7], [2.11, 2.11, 12.85], [0.61, 4.24, 13.59], [2.86, 3.97, 13.97], [2.83, 0.03, 13.97], [0.33, 2.19, 13.97], [0.36, 6.13, 13.97], [0.58, 0.3, 14.36], [2.14, 6.05, 15.1], [4.52, 2.65, 15.25], [1.73, 2.65, 15.48], [4.93, 6.05, 15.63], [3.37, 0.3, 16.37], [0.04, 0.03, 16.75], [0.07, 3.97, 16.75], [3.15, 6.13, 16.75], [3.13, 2.19, 16.75], [3.4, 4.24, 17.14], [4.9, 2.11, 17.88], [1.76, 6.59, 18.02], [4.55, 6.59, 18.26], [2.11, 2.11, 18.41], [0.61, 4.24, 19.15], [2.86, 3.97, 19.53], [2.83, 0.03, 19.53], [0.33, 2.19, 19.53], [0.36, 6.13, 19.53], [0.58, 0.3, 19.92], [2.14, 6.05, 20.66], [4.5, 2.64, 20.79], [1.72, 2.65, 21.05], [4.92, 6.07, 21.18], [3.36, 0.3, 21.88], [0.03, 0.03, 22.27], [0.07, 3.99, 22.24], [3.15, 6.2, 22.34], [3.13, 2.15, 22.31], [3.37, 4.27, 22.71], [4.88, 2.16, 23.44], [1.64, 6.54, 23.39], [4.49, 6.58, 23.85], [2.16, 2.06, 23.96], [0.71, 4.22, 24.55], [2.85, 4.01, 24.92], [2.69, 0.19, 25.76], [0.43, 2.14, 24.98], [0.47, 6.21, 24.83], [0.55, 0.27, 25.42], [1.95, 5.99, 26.11], [2.03, 2.24, 26.53], [5.43, 2.39, 46.74], [1.07, 4.27, 46.25], [4.09, 2.2, 44.72], [1.3, 2.16, 44.76], [2.72, 4.22, 44.62], [2.7, 0.21, 44.77], [5.51, 6.13, 42.72], [1.37, 0.18, 42.75], [1.29, 4.12, 42.68], [5.5, 2.14, 42.75], [4.12, 6.12, 40.72], [1.32, 6.12, 40.72], [2.68, 0.23, 40.72], [2.74, 4.12, 40.72], [5.48, 2.18, 38.72], [1.33, 4.15, 38.73], [1.3, 0.21, 38.72], [5.5, 6.12, 38.72], [4.09, 2.18, 36.72], [1.3, 2.18, 36.72], [2.71, 4.17, 36.72], [2.71, 0.18, 36.72], [5.5, 6.12, 34.73], [1.3, 0.21, 34.73], [1.32, 4.15, 34.72], [5.48, 2.18, 34.72], [4.12, 6.12, 32.72], [1.32, 6.12, 32.72], [2.68, 0.23, 32.72], [2.74, 4.12, 32.73], [5.6, 2.05, 30.67], [1.22, 4.06, 30.84], [1.39, 0.13, 30.63], [5.5, 6.11, 30.72], [4.09, 2.16, 28.93], [1.39, 2.35, 28.46], [2.77, 4.25, 29.09], [2.78, 0.2, 28.66], [1.17, 4.89, 27.47], [5.04, 3.31, 27.06]], "largest_force_eV_per_A": 0.05}, "notes_on_the_results": {"warnings": ["BiFeO₃'s bare levels, and so the dipole, are those of its partly filled plane, and may be far from a real surface's. So may the line-up, where the crystals hardly bond.", "Cu₃TaSe₄'s bare levels, and so the dipole, are those of its partly filled plane, and may be far from a real surface's. So may the line-up, where the crystals hardly bond.", "The joined cell has rearranged, moving an atom of Se in Cu₃TaSe₄ by 1.3 Å, and another search could end elsewhere.", "Alone, the slab of Cu₃TaSe₄ has rearranged, moving an atom of Cu by 3.9 Å. Its bare levels are that slab's, and the work is measured against it.", "The joined cell is the search's own, and wasn't started again from the lower bare film, so it may not be the lowest. A lower one would have a higher work, and could have another line-up and dipole.", "The comparison with measurements had each search's own bare slabs and joined cell, so it doesn't test a work that is found this way."], "why_null": "Values of bare_ionisation_energy_eV, bare_electron_affinity_eV, work_of_separation_J_per_m2 and interface_dipole_eV that aren't known to be sound are left out."}, "run_times": ["structure search with the learned potential PET-MAD and D3 (110 atoms): 592 s on 16 vCPUs (AMD EPYC).", "r²SCAN+rVV10 potentials and edges of a bulk crystal in our DFT code, 2 runs (8 to 10 atoms): 5 to 40 s each on 16 vCPUs (AMD EPYC).", "HSE06 band edges of a bulk crystal in our DFT code, 2 runs (8 to 10 atoms): 12 to 28 s each on 16 vCPUs (AMD EPYC).", "r²SCAN+rVV10 relaxation of a slab in our DFT code, 7 runs (40 to 110 atoms): 77 to 1,841 s each on 16 vCPUs (Intel Xeon).", "r²SCAN+rVV10 single point of a slab in our DFT code, 7 runs (40 to 110 atoms): 48 to 766 s each on 16 vCPUs (Intel Xeon).", "r²SCAN+rVV10 relaxation of the film that starts from the table's slab in our DFT code (40 atoms): 69 s on 16 vCPUs (Intel Xeon).", "r²SCAN+rVV10 single point of the film that starts from the table's slab in our DFT code (40 atoms): 42 s on 16 vCPUs (Intel Xeon).", "HSE06 band edges of BiFeO₃, at listed points and over the zone, in our DFT code (10 atoms): 37 s on 16 vCPUs (Intel Xeon).", "HSE06 band edges of Cu₃TaSe₄, at listed points and over the zone, in our DFT code (8 atoms): 18 s on 16 vCPUs (AMD EPYC)."]}